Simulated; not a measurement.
{"formula": "Y3RuO7", "space_group": "Amm2", "property": "magnetic ordering temperature, exchange couplings and magnons", "method": {"name": "r²SCAN fit to collinear orders' energies, with a classical Monte Carlo", "program": "The DFT code and UppASD 6.0.2", "known_error": "On insulators in our tests, it came within a quarter of the measured ordering temperature for 8 of 17, and was mostly too high."}, "notes": ["These values belong to the calculated collinear order, which may well not be the real one, and another order would have others.", "The couplings are from the energies of collinear orders, with the relaxed crystal held. 17 runs were made, in cells of up to 88 atoms. The k-meshes have 12 to 24 points.", "The Curie–Weiss temperature is much rougher than an ordering temperature, and can have the wrong sign where couplings compete.", "With the same couplings, quantum spins S would have mean-field and Curie–Weiss temperatures (S + 1)/S times as large as these classical ones.", "The remaining notes are on the crystal's structure and ground state.", "r²SCAN can choose the wrong magnetic order, or give one to a crystal that really has none."], "caution": "Some of these results are doubtful; see the notes after them.", "structure": {"cell": {"a": 7.319, "b": 10.437, "c": 7.344}, "sites": [["Y", "4c", 0.2477, 0, 0], ["Y", "4d", 0, 0.2228, 0.3244], ["Y", "4e", 0.5, 0.2297, 0.7377], ["Ru", "4c", 0.2514, 0, 0.5339], ["O", "2a", 0, 0, 0.4536], ["O", "2b", 0.5, 0, 0.6233], ["O", "4d", 0, 0.1344, 0.0525], ["O", "4e", 0.5, 0.1326, 0.0079], ["O", "8f", 0.2139, 0.1274, 0.7287], ["O", "8f", 0.289, 0.1305, 0.3552]], "relaxed_in": "r²SCAN", "starting_structure": "a guess, made by putting other elements into another crystal's structure, and relaxing or resizing it with learned potentials"}, "values": {"neel_temperature_K": null}, "ground_state": {"method": "r²SCAN", "program": "dft", "energy_above_hull_meV_per_atom": 0, "magnetic_order": "antiferromagnetic"}, "notes_on_the_results": {"notes": ["The fit is too poor for any of the figures below to be given as a value. Such a misfit comes from couplings of more than two spins, from orbitals that are filled differently in different orders, or from longer couplings than could be fitted.", "They are fitted to E = −Σ J e·e over pairs of unit vectors, so a positive J favours parallel spins. There are 7 couplings, out to 7.3 Å, which take in those of longer bonds. Of the couplings, 4 are too small to tell from none, and taken as none. The fit misses the energies by 1.6 meV per spin, where those energies span 22 meV per spin. The spins are Ru 3.0 μB, by the orders' net moments.", "The chief couplings in meV, each with the first atom's number of such neighbours and how their spins lie: Ru–Ru −3.7 (1 at 3.64 Å, opposed), −15.9 (1 at 3.68 Å, opposed), −1.1 (2 at 7.34 Å, parallel).", "All of one atom's couplings add up to: Ru +17.4 meV. In such a sum each counts as positive where it favours this order. In the model, parallel spins lie 20 meV per spin above this order, with the structure held.", "Cooled in UppASD, the model ends in a spiral or canted state, 2.2 meV per spin below this order. That gain is 20.3% of the cooled state's energy. In that state the Ru–Ru pairs at 7.34 Å that are parallel in this order have a mean cosine of −1.00. The gain is under twice what the fit misses its own energies by, so it doesn't show which state is really lower.", "In a classical Monte Carlo (UppASD) the cooled state orders at 17 K, against 84 K in mean field. That state isn't the collinear order that was calculated. In one direction its order has next to no stiffness, since its layers or chains are hardly coupled or since couplings cancel, and a lone layer or chain of such spins never quite orders. So the Monte Carlo's figure is only an estimate: the temperature at which the order spreads across the finite sample that was simulated, or across one of its layers. Whether and where the real crystal orders would depend on its anisotropy and on quantum fluctuations, which are left out. The Curie–Weiss temperature is −84 K.", "The remaining notes are on the crystal's structure and ground state.", "The crystal's relaxation began in space group Cmcm with 22 atoms in the primitive cell, and didn't keep that symmetry.", "Without a U, the gap in r²SCAN of a compound with moments on an open d shell can be several times too narrow.", "The ground state leaves out spin–orbit coupling, which is strong on Ru, and can change or remove the moments, and with them the order and any gap."]}, "run_times": {"this_property": ["r²SCAN single point, 17 runs (spin-polarised): from 22 s (44 atoms, 24 k-points) to 64 s (88 atoms, 12 k-points) on 16 vCPUs (AMD EPYC), summing to 12 min.", "UppASD, classical Heisenberg Monte Carlo temperature scan with the model's ground state (4 spins and 8 couplings per cell, supercells of some thousands of spins): 2.8 min on 16 vCPUs (AMD EPYC).", "Together these used 4.0 vCPU-hours."]}}